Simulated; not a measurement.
{"material": "P6/mmm YCu₅(10-10) on I4₁/amd TiO₂(101)", "family": "metals on semiconductors and insulators", "design": {"substrate": "TiO2 I4_1/amd", "film": "YCu5", "fit": 1}, "method": "One abrupt interface between two stoichiometric slabs in vacuum, at 0 K, with the film strained to the substrate. Indices are on the axes of each space group's standard setting. Each crystal was relaxed beforehand in r²SCAN+rVV10 in VASP. The learned potential PET-MAD ranked its faces and endings, and with D3 chose the arrangement, and but for magnetic metals and some other magnets set the film's thinning and inner displacements and each slab's far face, which DFT holds as they are. r²SCAN+rVV10 in our DFT code (PAW, 480 eV, dipole correction) relaxed up to 6 Å on each side of the interface, and the same atoms of each slab alone, for up to three pairs of endings. The values are those of the pair with the highest work of separation less the cost of its two cuts, which is the potential's less what the bare slabs gain in DFT. Band edges are those of the unstrained bulk crystals in HSE06, plus any spin–orbit shift from r²SCAN in VASP, lined up by the atoms' potentials in each slab's middle, and followed to the interface along any field there.", "check_against_measurements": {"summary": "The barriers were compared with published measurements on 249 pairs, whatever face was measured and with a pair's two barriers related by its measured gap, and were 0.45 eV off for electrons and 0.53 for holes (root mean square), with the largest misses on wide gaps. Their differences between two substrates under one metal beat predicting none, though for electrons only narrowly without the gaps of over 5 eV, but those between two metals on one substrate didn't: they were 0.44 eV off against 0.38, though 70% of those measured at 0.2 eV or more had the right sign. The works were compared with those of 62 pairs, mostly from liquid drops on ceramics or glass and then raised by 28% (the median by which the solid metals' calculated surface energies exceed their liquids' measured surface tensions), and were 0.76 J/m² too high on average, most of all on nitrides, SiC and diamond, and their differences were worse than predicting none (1.04 against 0.54 J/m²). The dipole is unchecked. Where two metals' barriers were calculated to differ by 0.65 eV or more, the measured difference was typically a third of that, so a ranking of metals is the calculation's, and may not hold in real contacts. The 25 electron barriers that were calculated at 0.6 eV or less, with 1.5 eV or more for holes, were 0.5 eV too low on average. About a fifth of the library was added after this comparison: most of its magnets, ordered alloys and semimetals, every crystal of over 24 atoms, and those with Pr, Nd or a noble gas. Eleven electron barriers with those metals, seven of them Cr's, were then 0.77 eV off, or 0.43 without Cr on BN, which was 2.2 eV too low. Three more were stopped unfinished.", "properties": {"electron barrier": {"bar": "missed, with an error in a change of substrate of 0.63 eV, against a bar of 0.40 and 1.31 for predicting no change", "least_change_taken_as_resolved": "0.65 eV"}, "hole barrier": {"bar": "missed, with an error in a change of substrate of 0.80 eV, against a bar of 0.40 and 1.71 for predicting no change", "least_change_taken_as_resolved": "0.8 eV"}}, "failed": {"a barrier's change between two metals on one substrate": "an error of 0.44 eV, against a bar of 0.40 and 0.38 for predicting no change", "work of separation": "an error in a change of 1.04 J/m², against a bar of 0.45 and 0.54 for predicting no change"}}, "known_limit": "Against measurements of liquid metals on crystals with a gap, this method's works of separation did worse than predicting no change. They are those of ideal, clean faces, and can be many times the measured ones, above all on diamond, SiC and nitrides. Our DFT code often warns that a k-mesh, which is shifted off Γ, lacks the crystal's symmetry. For 107 bulk crystals with that warning, the HSE06 gaps were within 0.1 eV of VASP's. Its effect on the slabs is untested.", "warnings": ["Nothing tests how far the two crystals would react in time, or whether this interface could be grown. Other faces, endings or oxygen contents can give very different values."], "caution": "Some of these results are doubtful; see the notes after them.", "substrate": {"formula": "TiO2", "space_group": "I4_1/amd", "lattice_lengths_A": [3.785, 3.785, 9.516], "face": "(101)", "cells_in_the_ending": 1, "outer_planes_before_relaxing": "O, TiO at 0.8 Å, TiO at 1.5 Å, O at 2.3 Å", "on_the_relaxed_bare_face": "each element's outermost atom lies at a depth of 0.0 Å for O and 0.8 Å for Ti", "hse06_gap_eV": 3.59, "r2scan_rvv10_gap_without_spin_orbit_coupling_eV": 2.48, "spin_orbit_coupling_included": false, "bare_ionisation_energy_eV": 8.53, "bare_electron_affinity_eV": 4.94}, "film": {"formula": "YCu5", "space_group": "P6/mmm", "lattice_lengths_A": [4.995, 4.995, 4.01], "face": "(10-10)", "cells_in_the_ending": 1, "outer_planes_before_relaxing": "YCu, Cu at 1.4 Å, Cu₂ at 2.2 Å, Cu at 2.9 Å", "on_the_relaxed_bare_face": "each element's outermost atom lies at a depth of 0.0 Å for Cu and 0.0 Å for Y", "note": "The lattice lengths are the unstrained crystal's, and the bare levels the strained film's.", "bare_work_function_eV": 3.45}, "fit": "4 cells of YCu₅(10-10) on 4 of TiO₂(101), with [0001] along [13-1], in 77.5 Å² and 216 atoms; the film is strained by +1.7% and −4.9% in the plane and +2.1% along its normal", "values": {"electron_barrier_eV": 0.06, "hole_barrier_eV": 3.53, "work_of_separation_J_per_m2": 1.92, "shortest_distance_across_A": 2.01, "interface_dipole_eV": -1.55}, "standard_errors": {"electron_barrier_eV": 0.2, "hole_barrier_eV": 0.2, "interface_dipole_eV": 0.2}, "definitions": {"electron_barrier_eV": "The substrate's conduction edge less the Fermi level.", "hole_barrier_eV": "The Fermi level less the substrate's valence edge.", "work_of_separation_J_per_m2": "The energy to part the interface into two relaxed slabs, with the film still strained.", "shortest_distance_across_A": "The shortest distance between an atom of the substrate and one of the film.", "interface_dipole_eV": "How far joining raises the film's levels against the substrate's, from where a common vacuum level puts them.", "standard_errors": "Rough allowances for tied endings, a field in a slab, charge in r²SCAN's bands or a semimetal's gap on the k-mesh. They aren't statistical, and leave out the method's own error."}, "search": ["the learned potential PET-MAD, with D3's dispersion, relaxed 32 placings of 2 pairs of endings, and has a work of separation of 2.09 J/m² for this one", "TiO₂ ends, before relaxing and in one cell of its face, in O, TiO at 0.8 Å, TiO at 1.5 Å, O at 2.3 Å", "YCu₅ ends, before relaxing and in one cell of its face, in YCu, Cu at 1.4 Å, Cu₂ at 2.2 Å, Cu at 2.9 Å"], "other_endings": ["in the same DFT with YCu₅ ending in Cu, Cu₂ at 0.7 Å, Cu at 1.4 Å, YCu at 2.9 Å, which ranks 1.06 J/m² behind: electron barrier 0.16 eV, hole barrier 3.43 eV, dipole −0.72 eV and work of separation 0.87 J/m², with a bare work function of 4.38 eV for YCu₅ and Cu–O nearest across (its joined cell's furthest atom, of O, moved 0.30 Å; less sure, for charge in r²SCAN's own bands)"], "bonding": "shortest distance across 2.01 Å (Cu–O, the film's atom first); contacts within 1.17 times their covalent radii and 0.7 Å of both atoms' shortest: Cu–O 3.9 per nm² at 2.01–2.29 Å, Y–O 12.9 per nm² at 2.14–2.56 Å, Cu–Ti 2.6 per nm² at 2.54–2.84 Å", "structure": {"cell_A": [[-5.678, 5.121, 0.0], [-9.463, -5.121, 0.0], [0.0, 0.0, 46.08]], "symbols": "O Ti O O Ti O O Ti O O Ti O O Ti O O Ti O O Ti O O Ti O O Ti O O Ti O O Ti O O Ti O O Ti O O Ti O O Ti O O Ti O O Ti O O Ti O O Ti O O Ti O O Ti O O Ti O O Ti O O Ti O O Ti O O Ti O O Ti O O Ti O O Ti O O Ti O O Ti O O Ti O O Ti O O Ti O O Ti O O Ti O O Ti O O Ti O O Ti O O Ti O O Ti O O Ti O O Ti O O Ti O O Ti O O Ti O O Ti O O Ti O Cu Cu Cu Cu Y Cu Cu Cu Cu Cu Y Cu Cu Cu Cu Cu Y Cu Cu Cu Cu Cu Y Cu Cu Cu Cu Cu Y Cu Cu Cu Cu Cu Y Cu Cu Cu Cu Cu Y Cu Cu Cu Cu Cu Y Cu Cu Cu Cu Cu Y Cu Cu Cu Cu Cu Y Cu Cu Cu Cu Cu Y Cu Cu Cu Cu Cu Y Cu", "substrate_atoms": 144, "positions_from_the_learned_potential_A": [[-11.36, 0.95, 6.53], [-5.68, -2.56, 7.39], [-9.47, 3.06, 7.17], [-5.68, -0.61, 7.94], [-3.79, -0.23, 7.96], [-11.36, 1.63, 8.9], [-3.79, -0.62, 10.0], [-11.35, 1.14, 10.79], [-9.46, 1.54, 10.92], [-5.68, -2.1, 11.47], [-3.79, -1.74, 11.62], [-11.36, 0.11, 12.35], [-9.46, 3.05, 13.53], [-3.79, -0.22, 14.26], [-9.46, 0.14, 14.4], [-11.36, 1.62, 14.99], [-9.46, 1.99, 15.14], [-3.79, -1.29, 15.87], [-9.46, 1.65, 17.04], [-3.79, -1.62, 17.78], [-5.68, -1.26, 17.92], [-11.36, 0.22, 18.51], [-9.46, 0.59, 18.66], [-9.46, 2.43, 19.39], [-9.46, 0.25, 20.56], [-9.46, 2.1, 21.29], [-5.69, -2.68, 21.44], [-3.8, -1.19, 22.01], [-5.68, -0.8, 22.13], [-9.5, 1.07, 22.97], [-5.72, -1.39, 24.12], [-9.43, 0.75, 24.76], [-11.33, 0.75, 25.46], [-9.35, 2.44, 25.84], [-5.65, -2.42, 25.77], [-5.18, -0.55, 26.59], [-7.57, 0.95, 6.53], [-7.57, 2.56, 7.39], [-5.68, 3.06, 7.17], [-1.9, -0.61, 7.94], [-5.69, 4.89, 7.96], [-7.57, 1.63, 8.9], [-5.68, 4.5, 10.0], [-7.57, 1.14, 10.79], [-5.68, 1.54, 10.92], [-7.57, 3.02, 11.47], [-5.68, 3.39, 11.62], [-7.57, 0.11, 12.35], [-5.68, 3.05, 13.53], [-5.68, 4.9, 14.26], [-5.68, 0.14, 14.4], [-7.57, 1.62, 14.99], [-5.68, 1.99, 15.14], [-5.68, 3.83, 15.87], [-5.68, 1.65, 17.04], [-5.68, 3.5, 17.78], [-7.57, 3.86, 17.92], [-7.57, 0.22, 18.51], [-5.68, 0.59, 18.66], [-5.68, 2.43, 19.39], [-5.68, 0.25, 20.56], [-5.68, 2.1, 21.29], [-7.57, 2.42, 21.44], [-5.66, 3.94, 21.98], [-1.9, -0.8, 22.06], [-5.71, 0.95, 22.96], [-7.55, 3.78, 23.95], [-5.62, 0.35, 24.83], [-7.52, 0.67, 25.13], [-5.63, 2.18, 25.95], [-7.47, 2.62, 25.35], [-1.73, -0.76, 26.36], [-3.79, 0.95, 6.53], [-3.79, 2.56, 7.39], [-11.36, -2.06, 7.17], [-13.25, -0.61, 7.94], [-11.36, -0.23, 7.96], [-3.79, 1.63, 8.9], [-11.36, -0.62, 10.0], [-3.78, 1.14, 10.79], [-1.89, 1.54, 10.92], [-3.79, 3.02, 11.47], [-11.36, -1.74, 11.62], [-3.79, 0.11, 12.35], [-11.36, -2.07, 13.53], [-11.36, -0.22, 14.26], [-1.89, 0.14, 14.4], [-3.79, 1.62, 14.99], [-11.36, -3.13, 15.14], [-11.36, -1.29, 15.87], [-1.89, 1.65, 17.04], [-11.36, -1.62, 17.78], [-13.25, -1.26, 17.92], [-3.79, 0.22, 18.51], [-1.89, 0.59, 18.66], [-11.36, -2.69, 19.39], [-1.89, 0.25, 20.56], [-11.36, -3.02, 21.29], [-3.78, 2.43, 21.48], [-11.35, -1.18, 21.98], [-13.25, -0.81, 22.12], [-1.88, 0.95, 22.9], [-13.25, -1.3, 24.05], [-1.91, 0.43, 24.82], [-3.74, 0.92, 24.84], [-11.41, -2.83, 25.9], [-3.81, 2.75, 25.55], [-13.4, -0.59, 26.46], [-9.47, -4.17, 6.53], [-9.47, -2.56, 7.39], [-7.57, -2.06, 7.17], [-9.47, -0.61, 7.94], [-7.58, -0.23, 7.96], [-9.47, -3.5, 8.9], [-7.57, -0.62, 10.0], [-9.46, -3.98, 10.79], [-7.57, -3.58, 10.92], [-9.46, -2.1, 11.47], [-7.57, -1.74, 11.62], [-9.46, -5.01, 12.35], [-7.57, -2.07, 13.53], [-7.57, -0.22, 14.26], [-13.25, 0.14, 14.4], [-9.46, -3.5, 14.99], [-7.57, -3.13, 15.14], [-7.57, -1.29, 15.87], [-7.57, -3.47, 17.04], [-7.57, -1.62, 17.78], [-9.46, -1.26, 17.92], [-9.46, -4.9, 18.51], [-13.25, 0.59, 18.66], [-7.57, -2.69, 19.39], [-13.25, 0.25, 20.56], [-7.57, -3.02, 21.29], [-9.46, -2.68, 21.49], [-7.58, -1.18, 22.03], [-9.47, -0.82, 22.08], [-13.15, 0.98, 22.98], [-9.54, -1.17, 24.03], [-13.29, 0.59, 24.85], [-9.52, -4.22, 24.85], [-7.74, -2.8, 25.87], [-9.57, -2.34, 25.36], [-9.59, -1.07, 26.85], [-8.88, -2.72, 39.55], [-6.67, -3.09, 38.78], [-4.94, -1.08, 38.78], [-7.22, -0.8, 38.28], [-8.88, -2.72, 36.75], [-5.8, -2.08, 36.71], [-7.22, -0.8, 35.24], [-4.97, -1.12, 34.54], [-6.63, -3.04, 34.54], [-5.57, 1.12, 33.81], [-7.21, -0.8, 32.42], [-13.16, 1.03, 32.38], [-8.9, -2.75, 31.0], [-6.62, -3.03, 30.38], [-4.95, -1.15, 30.28], [-7.17, -0.74, 29.61], [-8.62, -2.65, 28.15], [-5.92, -2.28, 28.26], [-11.72, -0.16, 39.55], [-9.51, -0.53, 38.78], [-7.78, 1.48, 38.78], [-10.06, 1.76, 38.28], [-11.72, -0.16, 36.75], [-8.64, 0.48, 36.71], [-10.06, 1.76, 35.24], [-7.81, 1.44, 34.54], [-9.47, -0.48, 34.54], [-2.73, -1.44, 33.81], [-10.03, 1.76, 32.38], [-10.35, -1.45, 32.37], [-11.72, -0.19, 30.79], [-9.43, -0.51, 30.28], [-7.82, 1.5, 30.12], [-10.1, 1.64, 29.51], [-11.52, -0.27, 27.63], [-8.57, 0.46, 28.04], [-2.73, -1.44, 39.55], [-6.2, 3.31, 38.78], [-13.93, 0.2, 38.78], [-1.07, 0.48, 38.28], [-2.73, -1.44, 36.75], [-5.33, 4.32, 36.71], [-1.07, 0.48, 35.24], [-13.96, 0.16, 34.54], [-6.16, 3.36, 34.54], [-8.88, -2.72, 33.81], [-1.09, 0.48, 32.36], [-6.98, 2.43, 32.32], [-2.68, -1.38, 30.82], [-6.13, 3.36, 30.07], [-13.98, 0.15, 30.15], [-1.1, 0.46, 29.43], [-3.24, -1.38, 27.78], [-5.35, 4.45, 27.89], [-5.57, 1.12, 39.55], [-3.36, 0.75, 38.78], [-11.09, -2.36, 38.78], [-3.91, 3.04, 38.28], [-5.57, 1.12, 36.75], [-2.49, 1.76, 36.71], [-3.91, 3.04, 35.24], [-11.13, -2.4, 34.54], [-3.32, 0.8, 34.54], [-11.72, -0.16, 33.81], [-3.91, 3.04, 32.32], [-4.1, -0.11, 32.35], [-5.57, 1.12, 30.91], [-3.37, 0.81, 30.01], [-11.1, -2.42, 30.1], [-3.87, 3.09, 29.36], [-5.66, 1.12, 27.99], [-2.47, 1.77, 27.88]], "relaxed_positions_A": [[-11.36, 0.95, 6.53], [-5.68, -2.56, 7.39], [-9.47, 3.06, 7.17], [-5.68, -0.61, 7.94], [-3.79, -0.23, 7.96], [-11.36, 1.63, 8.9], [-3.79, -0.62, 10.0], [-11.35, 1.14, 10.79], [-9.46, 1.54, 10.92], [-5.68, -2.1, 11.47], [-3.79, -1.74, 11.62], [-11.36, 0.11, 12.35], [-9.46, 3.05, 13.53], [-3.79, -0.22, 14.26], [-9.46, 0.14, 14.4], [-11.36, 1.62, 14.99], [-9.46, 1.99, 15.14], [-3.79, -1.29, 15.87], [-9.46, 1.65, 17.04], [-3.79, -1.62, 17.78], [-5.68, -1.26, 17.92], [-11.36, 0.22, 18.51], [-9.46, 0.59, 18.66], [-9.46, 2.43, 19.39], [-9.46, 0.25, 20.56], [-9.46, 2.1, 21.29], [-5.68, -2.67, 21.44], [-3.79, -1.2, 22.04], [-5.69, -0.81, 22.12], [-9.51, 1.06, 22.96], [-5.74, -1.35, 24.13], [-9.43, 0.75, 24.76], [-11.36, 0.78, 25.44], [-9.39, 2.45, 25.77], [-5.66, -2.4, 25.73], [-5.22, -0.57, 26.64], [-7.57, 0.95, 6.53], [-7.57, 2.56, 7.39], [-5.68, 3.06, 7.17], [-1.9, -0.61, 7.94], [-5.69, 4.89, 7.96], [-7.57, 1.63, 8.9], [-5.68, 4.5, 10.0], [-7.57, 1.14, 10.79], [-5.68, 1.54, 10.92], [-7.57, 3.02, 11.47], [-5.68, 3.39, 11.62], [-7.57, 0.11, 12.35], [-5.68, 3.05, 13.53], [-5.68, 4.9, 14.26], [-5.68, 0.14, 14.4], [-7.57, 1.62, 14.99], [-5.68, 1.99, 15.14], [-5.68, 3.83, 15.87], [-5.68, 1.65, 17.04], [-5.68, 3.5, 17.78], [-7.57, 3.86, 17.92], [-7.57, 0.22, 18.51], [-5.68, 0.59, 18.66], [-5.68, 2.43, 19.39], [-5.68, 0.25, 20.56], [-5.68, 2.1, 21.29], [-7.57, 2.42, 21.44], [-5.67, 3.94, 21.99], [-1.89, -0.81, 22.07], [-5.69, 0.97, 22.97], [-7.49, 3.77, 23.96], [-5.62, 0.4, 24.81], [-7.52, 0.67, 25.14], [-5.62, 2.18, 25.95], [-7.48, 2.61, 25.39], [-1.76, -0.74, 26.37], [-3.79, 0.95, 6.53], [-3.79, 2.56, 7.39], [-11.36, -2.06, 7.17], [-13.25, -0.61, 7.94], [-11.36, -0.23, 7.96], [-3.79, 1.63, 8.9], [-11.36, -0.62, 10.0], [-3.78, 1.14, 10.79], [-1.89, 1.54, 10.92], [-3.79, 3.02, 11.47], [-11.36, -1.74, 11.62], [-3.79, 0.11, 12.35], [-11.36, -2.07, 13.53], [-11.36, -0.22, 14.26], [-1.89, 0.14, 14.4], [-3.79, 1.62, 14.99], [-11.36, -3.13, 15.14], [-11.36, -1.29, 15.87], [-1.89, 1.65, 17.04], [-11.36, -1.62, 17.78], [-13.25, -1.26, 17.92], [-3.79, 0.22, 18.51], [-1.89, 0.59, 18.66], [-11.36, -2.69, 19.39], [-1.89, 0.25, 20.56], [-11.36, -3.02, 21.29], [-3.78, 2.44, 21.47], [-11.36, -1.19, 22.03], [-13.25, -0.83, 22.12], [-1.88, 0.96, 22.92], [-13.27, -1.27, 24.08], [-1.89, 0.4, 24.81], [-3.74, 0.88, 24.92], [-11.38, -2.82, 25.81], [-3.79, 2.73, 25.59], [-13.38, -0.59, 26.47], [-9.47, -4.17, 6.53], [-9.47, -2.56, 7.39], [-7.57, -2.06, 7.17], [-9.47, -0.61, 7.94], [-7.58, -0.23, 7.96], [-9.47, -3.5, 8.9], [-7.57, -0.62, 10.0], [-9.46, -3.98, 10.79], [-7.57, -3.58, 10.92], [-9.46, -2.1, 11.47], [-7.57, -1.74, 11.62], [-9.46, -5.01, 12.35], [-7.57, -2.07, 13.53], [-7.57, -0.22, 14.26], [-13.25, 0.14, 14.4], [-9.46, -3.5, 14.99], [-7.57, -3.13, 15.14], [-7.57, -1.29, 15.87], [-7.57, -3.47, 17.04], [-7.57, -1.62, 17.78], [-9.46, -1.26, 17.92], [-9.46, -4.9, 18.51], [-13.25, 0.59, 18.66], [-7.57, -2.69, 19.39], [-13.25, 0.25, 20.56], [-7.57, -3.02, 21.29], [-9.46, -2.67, 21.49], [-7.58, -1.18, 22.04], [-9.46, -0.83, 22.09], [-13.16, 1.0, 22.99], [-9.5, -1.15, 24.06], [-13.29, 0.57, 24.83], [-9.5, -4.23, 24.92], [-7.71, -2.79, 25.86], [-9.55, -2.33, 25.38], [-9.62, -1.06, 26.84], [-8.91, -2.7, 39.63], [-6.7, -3.06, 38.86], [-4.97, -1.06, 38.86], [-7.25, -0.78, 38.37], [-8.91, -2.7, 36.83], [-5.83, -2.06, 36.79], [-7.25, -0.78, 35.32], [-5.0, -1.1, 34.63], [-6.66, -3.02, 34.63], [-5.59, 1.14, 33.89], [-7.24, -0.77, 32.48], [-13.16, 1.06, 32.42], [-8.92, -2.72, 31.08], [-6.65, -2.99, 30.38], [-4.96, -1.14, 30.33], [-7.19, -0.71, 29.66], [-8.68, -2.6, 28.22], [-5.93, -2.17, 28.24], [-11.75, -0.14, 39.63], [-9.54, -0.5, 38.86], [-7.81, 1.5, 38.86], [-10.09, 1.78, 38.37], [-11.75, -0.14, 36.83], [-8.67, 0.5, 36.79], [-10.09, 1.78, 35.32], [-7.84, 1.46, 34.63], [-9.5, -0.46, 34.63], [-2.75, -1.42, 33.89], [-10.06, 1.76, 32.42], [-10.38, -1.41, 32.42], [-11.75, -0.17, 30.81], [-9.45, -0.48, 30.28], [-7.86, 1.55, 30.16], [-10.14, 1.67, 29.52], [-11.54, -0.22, 27.66], [-8.55, 0.53, 28.07], [-2.76, -1.42, 39.63], [-6.22, 3.34, 38.86], [-13.96, 0.22, 38.86], [-1.1, 0.5, 38.37], [-2.76, -1.42, 36.83], [-5.36, 4.34, 36.79], [-1.1, 0.5, 35.32], [-13.99, 0.18, 34.63], [-6.18, 3.38, 34.63], [-8.91, -2.7, 33.89], [-1.12, 0.51, 32.43], [-7.0, 2.47, 32.38], [-2.68, -1.34, 30.88], [-6.13, 3.38, 30.09], [-14.0, 0.2, 30.16], [-1.12, 0.46, 29.43], [-3.21, -1.35, 27.82], [-5.31, 4.49, 27.92], [-5.6, 1.14, 39.63], [-3.39, 0.78, 38.86], [-11.12, -2.34, 38.86], [-3.94, 3.06, 38.37], [-5.6, 1.14, 36.83], [-2.52, 1.78, 36.79], [-3.94, 3.06, 35.32], [-11.15, -2.38, 34.63], [-3.35, 0.82, 34.63], [-11.74, -0.14, 33.89], [-3.95, 3.07, 32.39], [-4.13, -0.1, 32.42], [-5.61, 1.13, 30.96], [-3.38, 0.84, 30.09], [-11.09, -2.39, 30.11], [-3.88, 3.12, 29.4], [-5.69, 1.14, 28.01], [-2.53, 1.8, 27.96]], "largest_force_eV_per_A": 0.074}, "notes_on_the_results": {"warnings": ["The Fermi level has reached r²SCAN's own conduction band, whose carriers hold it back, so the barriers are less sure. The edges are read just behind the relaxed atoms.", "The crystals have begun to react or mix, and the values include that. These atoms have lost at least half of their shortest bonds to their own crystal, and are bonded to the other: 1 O of TiO₂ (from Ti to Y)."]}, "run_times": ["structure search with the learned potential PET-MAD and D3 (216 atoms): 346 s on 16 vCPUs (Intel Xeon).", "r²SCAN+rVV10 potentials and edges of a bulk crystal in our DFT code (6 atoms): 7 s on 16 vCPUs (Intel Xeon).", "HSE06 band edges of a bulk crystal in our DFT code (6 atoms): 8 s on 16 vCPUs (AMD EPYC).", "r²SCAN+rVV10 relaxation of a slab in our DFT code, 5 runs (72 to 216 atoms): 129 to 846 s each on 16 vCPUs (AMD EPYC, Intel Xeon).", "r²SCAN+rVV10 single point of a slab in our DFT code, 2 runs (216 atoms): 654 to 979 s each on 60 vCPUs (Intel Xeon).", "r²SCAN+rVV10 single point of a slab in our DFT code, 3 runs (72 to 144 atoms): 246 to 398 s each on 16 vCPUs (Intel Xeon)."]}